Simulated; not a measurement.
{"series": "Pairs of Si on a site of Ga with a defect on a site of P in zinc-blende GaP, at the charge +2", "what_changes": "the partner", "about": "These values are gathered from the members' own records, and the series may have further members that aren't given here. A pair of members is compared in the methods that have both. The methods disagree on it if two put it in opposite orders, each by more than any stated margin, and it's otherwise too close to tell if one is within that margin. Signs are counted likewise. A percentage is null where the mean size is within the margin. Agreement between methods doesn't show that they're right.", "quantities": [{"quantity": "the relaxation volume with the Fermi level tied to the conduction band's edge, in Å³", "methods_and_checks": ["Plane-wave PAW DFT, from supercells' stresses, with each method on its own lattice. Against measurements, and as a share of their mean size, HSE06 missed the volumes of 12 dopants in Si, Ge, GaAs and diamond by 20% on average, the pressure shifts of 16 levels in Si, Ge, GaAs and InP by 19%, and the traceless dipoles of 6 defects in Si and diamond by 26%, with every clear sign right. Most of those levels' shifts are largely the band's own. No other host was checked, and so no oxide or nitride."], "members": [{"member": "O on a site of P", "note": "In the search this pair lay above its separated parts at every Fermi level, so it isn't bound, and would last only while they can't move.", "HSE06": -8.7, "DD-r²SCAN": -8.6, "r²SCAN": -8.7}, {"member": "Te on a site of P", "note": "In the search this pair lay above its separated parts at every Fermi level, so it isn't bound, and would last only while they can't move.", "HSE06": 8.2, "DD-r²SCAN": 9.2, "r²SCAN": 9.5}, {"member": "a vacancy of P", "note": "In the search this pair lay above its separated parts at every Fermi level, so it isn't bound, and would last only while they can't move.", "HSE06": -4.2, "DD-r²SCAN": -4.0, "r²SCAN": -4.5}], "agreement": {"margin": 0.7, "all methods": {"on_each_member's_sign": {"agree": 3, "disagree": 0}, "on_each_pair's_order": {"agree": 3, "disagree": 0}}, "DD-r²SCAN against HSE06": {"on_each_member's_sign": {"agree": 3, "disagree": 0}, "on_each_pair's_order": {"agree": 3, "disagree": 0}, "mean_difference": 0.433, "mean_absolute_difference_as_percent_of_the_mean_size": 6.2, "mean_absolute_difference_in_changes_between_members_as_percent_of_their_mean_size": 5.3}, "r²SCAN against HSE06": {"on_each_member's_sign": {"agree": 3, "disagree": 0}, "on_each_pair's_order": {"agree": 3, "disagree": 0}, "mean_difference": 0.333, "mean_absolute_difference_as_percent_of_the_mean_size": 7.6, "mean_absolute_difference_in_changes_between_members_as_percent_of_their_mean_size": 9.5}}}]}